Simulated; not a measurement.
{"formula": "Y6ZnTe2", "space_group": "Pnma", "property": "magnetic ground state among collinear orders", "method": {"name": "r²SCAN+rVV10", "program": "dft", "known_error": "On metals with no moment on V to Ni or in an f shell in our tests, it told rightly whether a magnet has a net moment or is an antiferromagnet in 4 of 7, gave moments to 7 of 18 that have no magnetic order, and made weak magnets' moments several times too large. Its competing phases and elements may have used any of our builds. Put on one zero, their energies agreed within 0.13 meV per atom in nine of ten, but about one magnetic run in fifty ended in another state."}, "notes": ["The moments are spins alone, and a site's is that within a sphere whose radius is about 0.4 of its atom's shortest bond.", "A label such as Y4 counts that element's sites, in the structure's order.", "The values with spin–orbit coupling rest on a further run, with no atom moved and the spins started along c. All the others leave it out."], "caution": "Some of these results are doubtful; see the notes after them.", "values": {"magnetic_order": "ferrimagnetic", "kind_of_order_is_decided_in_this_method": false, "net_moment_μB_per_formula_unit": 0.02, "magnetisation_T": 0.001, "site_moments_μB": {"Y4": 0.13, "Y5": 0.11, "Y6": -0.16}, "spin_polarisation_at_fermi_level_percent": -22, "with_spin_orbit": {"sizes_of_spin_moments_μB": {"Y": {"from": 0.0, "to": 0.16}}}, "without_it_on_the_same_k_points": {"sizes_of_spin_moments_μB": {"Y": {"from": 0.0, "to": 0.17}}}, "list_of_orders": [{"order": "parallel spins on Y6 with Y4 and Y5 opposed", "energy_meV_per_magnetic_atom": 0}, {"order": "spins opposed in half of the Y6–Y6 pairs at 11.19 Å", "energy_meV_per_magnetic_atom": 2.7}, {"order": "no moments", "energy_meV_per_magnetic_atom": 8.8}]}, "structure": {"cell": {"a": 21.583, "b": 4.092, "c": 11.593}, "sites": [["Y", "4c", 0.0046, 0.25, 0.1136], ["Y", "4c", 0.1114, 0.25, 0.8144], ["Y", "4c", 0.1575, 0.25, 0.5284], ["Y", "4c", 0.265, 0.25, 0.2465], ["Y", "4c", 0.3572, 0.25, 0.5663], ["Y", "4c", 0.4744, 0.25, 0.8781], ["Zn", "4c", 0.4235, 0.25, 0.1364], ["Te", "4c", 0.123, 0.25, 0.2695], ["Te", "4c", 0.2378, 0.25, 0.9611]], "relaxed_in": "r²SCAN+rVV10", "starting_structure": "a guess, made by putting other elements into another crystal's structure, and relaxing or resizing it with learned potentials"}, "ground_state": {"method": "r²SCAN+rVV10", "program": "dft", "energy_above_hull_meV_per_atom": 0}, "notes_on_the_results": {"notes": ["By their coarse meshes of k-points, the list's energies can be several meV off.", "The polarisation is averaged over about 0.1 eV, and is negative since it favours the minority spin.", "Learned potentials relaxed some other structures of this formula and put them higher, and DFT didn't calculate them, so one may still be lower.", "The magnetic order is undecided, since the lowest states are too close to rank with confidence. The values are for one of them. Spins are parallel out to 4.21 Å, and opposed in all of the Y5–Y6 pairs at 4.41 Å and in all of the Y4–Y6 pairs at 5.76 Å. The pairs that Te bridges at over 140° are Y–Te–Y at 6.02 Å (143°), all opposed. DFT often gives a metal weak moments that the real one lacks, so this one's may not be real.", "This is the lowest state found from 13 collinear starts. The list's distances and energies, per magnetic atom, are from rougher runs with fewer k-points, on the structure relaxed from parallel spins. With the full k-points, and relaxed only where that promised a gain, the best other state whose large spins aren't parallel lies 2.7 meV per magnetic atom higher. The atoms that count as magnetic here are half of the Y."]}}